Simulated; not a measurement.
{"material": "Pm-3m LaMg(111) on Fm-3m HfO₂(111)", "family": "metals on semiconductors and insulators", "design": {"substrate": "HfO2 Fm-3m", "film": "LaMg", "fit": 1}, "method": "One abrupt interface between two stoichiometric slabs in vacuum, at 0 K, with the film strained to the substrate. Indices are on the axes of each space group's standard setting. Each crystal was relaxed beforehand in r²SCAN+rVV10 in VASP. The learned potential PET-MAD ranked its faces and endings, and with D3 chose the arrangement, and but for magnetic metals and some other magnets set the film's thinning and inner displacements and each slab's far face, which DFT holds as they are. r²SCAN+rVV10 in our DFT code (PAW, 480 eV, dipole correction) relaxed up to 6 Å on each side of the interface, and the same atoms of each slab alone, for up to three pairs of endings. The values are those of the pair with the highest work of separation less the cost of its two cuts, which is the potential's less what the bare slabs gain in DFT. Band edges are those of the unstrained bulk crystals in HSE06, plus any spin–orbit shift from r²SCAN in VASP, lined up by the atoms' potentials in each slab's middle, and followed to the interface along any field there.", "check_against_measurements": {"summary": "The barriers were compared with published measurements on 249 pairs, whatever face was measured and with a pair's two barriers related by its measured gap, and were 0.45 eV off for electrons and 0.53 for holes (root mean square), with the largest misses on wide gaps. Their differences between two substrates under one metal beat predicting none, though for electrons only narrowly without the gaps of over 5 eV, but those between two metals on one substrate didn't: they were 0.44 eV off against 0.38, though 70% of those measured at 0.2 eV or more had the right sign. The works were compared with those of 62 pairs, mostly from liquid drops on ceramics or glass and then raised by 28% (the median by which the solid metals' calculated surface energies exceed their liquids' measured surface tensions), and were 0.76 J/m² too high on average, most of all on nitrides, SiC and diamond, and their differences were worse than predicting none (1.04 against 0.54 J/m²). The dipole is unchecked. Where two metals' barriers were calculated to differ by 0.65 eV or more, the measured difference was typically a third of that, so a ranking of metals is the calculation's, and may not hold in real contacts. The 25 electron barriers that were calculated at 0.6 eV or less, with 1.5 eV or more for holes, were 0.5 eV too low on average. About a fifth of the library was added after this comparison: most of its magnets, ordered alloys and semimetals, every crystal of over 24 atoms, and those with Pr, Nd or a noble gas. Eleven electron barriers with those metals, seven of them Cr's, were then 0.77 eV off, or 0.43 without Cr on BN, which was 2.2 eV too low. Three more were stopped unfinished.", "properties": {"electron barrier": {"bar": "missed, with an error in a change of substrate of 0.63 eV, against a bar of 0.40 and 1.31 for predicting no change", "least_change_taken_as_resolved": "0.65 eV"}, "hole barrier": {"bar": "missed, with an error in a change of substrate of 0.80 eV, against a bar of 0.40 and 1.71 for predicting no change", "least_change_taken_as_resolved": "0.8 eV"}}, "failed": {"a barrier's change between two metals on one substrate": "an error of 0.44 eV, against a bar of 0.40 and 0.38 for predicting no change", "work of separation": "an error in a change of 1.04 J/m², against a bar of 0.45 and 0.54 for predicting no change"}}, "known_limit": "Against measurements of liquid metals on crystals with a gap, this method's works of separation did worse than predicting no change. They are those of ideal, clean faces, and can be many times the measured ones, above all on diamond, SiC and nitrides. Our DFT code often warns that a k-mesh, which is shifted off Γ, lacks the crystal's symmetry. For 107 bulk crystals with that warning, the HSE06 gaps were within 0.1 eV of VASP's. Its effect on the slabs is untested.", "warnings": ["Nothing tests how far the two crystals would react in time, or whether this interface could be grown. Other faces, endings or oxygen contents can give very different values."], "caution": "Some of these results are doubtful; see the notes after them.", "substrate": {"formula": "HfO2", "space_group": "Fm-3m", "lattice_lengths_A": [5.038, 5.038, 5.038], "face": "(111)", "cells_in_the_ending": 1, "outer_planes_before_relaxing": "O, Hf at 0.7 Å, O at 1.5 Å, O at 2.9 Å", "on_the_relaxed_bare_face": "each element's outermost atom lies at a depth of 0.0 Å for O and 0.8 Å for Hf", "hse06_gap_eV": 5.43, "r2scan_rvv10_gap_without_spin_orbit_coupling_eV": 4.29, "spin_orbit_coupling_included": true, "bare_ionisation_energy_eV": 7.87, "bare_electron_affinity_eV": 2.43}, "film": {"formula": "LaMg", "space_group": "Pm-3m", "lattice_lengths_A": [3.963, 3.963, 3.963], "face": "(111)", "cells_in_the_ending": 1, "outer_planes_before_relaxing": "Mg, La at 1.1 Å, Mg at 2.3 Å", "on_the_relaxed_bare_face": "each element's outermost atom lies at a depth of 0.0 Å for Mg and 0.9 Å for La", "note": "The lattice lengths are the unstrained crystal's, and the bare levels the strained film's.", "bare_work_function_eV": 3.38}, "fit": "3 cells of LaMg(111) on 7 of HfO₂(111), with [1-21] along [2-31], in 76.9 Å² and 183 atoms; the film is strained by −2.9% and −2.9% in the plane and +1.5% along its normal", "values": {"electron_barrier_eV": 1.08, "hole_barrier_eV": 4.35, "work_of_separation_J_per_m2": 1.28, "shortest_distance_across_A": 2.02, "interface_dipole_eV": -0.13}, "standard_errors": {}, "definitions": {"electron_barrier_eV": "The substrate's conduction edge less the Fermi level.", "hole_barrier_eV": "The Fermi level less the substrate's valence edge.", "work_of_separation_J_per_m2": "The energy to part the interface into two relaxed slabs, with the film still strained.", "shortest_distance_across_A": "The shortest distance between an atom of the substrate and one of the film.", "interface_dipole_eV": "How far joining raises the film's levels against the substrate's, from where a common vacuum level puts them."}, "search": ["the learned potential PET-MAD, with D3's dispersion, relaxed 32 placings of 2 pairs of endings, and has a work of separation of 1.64 J/m² for this one", "HfO₂ ends, before relaxing and in one cell of its face, in O, Hf at 0.7 Å, O at 1.5 Å, O at 2.9 Å", "LaMg ends, before relaxing and in one cell of its face, in Mg, La at 1.1 Å, Mg at 2.3 Å"], "other_endings": ["in the same DFT with LaMg ending in La, Mg at 1.1 Å, La at 2.3 Å, which ranks 0.39 J/m² behind: electron barrier 0.53 eV, hole barrier 4.91 eV, dipole −0.57 eV and work of separation 0.88 J/m², with a bare work function of 2.39 eV for LaMg and La–O nearest across (its joined cell's furthest atom, of O, moved 0.81 Å)"], "bonding": "shortest distance across 2.02 Å (Mg–O, the film's atom first); contacts within 1.17 times their covalent radii and 0.7 Å of both atoms' shortest: Mg–O 3.9 per nm² at 2.02 Å, La–O 3.9 per nm² at 2.39–2.40 Å", "structure": {"cell_A": [[-1.781, 9.255, 0.0], [-7.125, -6.17, 0.0], [0.0, 0.0, 48.0]], "symbols": "O Hf O O Hf O O Hf O O Hf O O Hf O O Hf O O Hf O O Hf O O Hf O O Hf O O Hf O O Hf O O Hf O O Hf O O Hf O O Hf O O Hf O O Hf O O Hf O O Hf O O Hf O O Hf O O Hf O O Hf O O Hf O O Hf O O Hf O O Hf O O Hf O O Hf O O Hf O O Hf O O Hf O O Hf O O Hf O O Hf O O Hf O O Hf O O Hf O O Hf O O Hf O O Hf O O Hf O O Hf O O Hf O O Hf O O Hf O O Hf O O Hf O La Mg La Mg La Mg La Mg La Mg La Mg La Mg La Mg La Mg La Mg La Mg La Mg La Mg La Mg La Mg La Mg La Mg La Mg", "substrate_atoms": 147, "positions_from_the_learned_potential_A": [[-5.34, -1.03, 7.3], [-5.35, -3.09, 8.1], [-3.56, -2.06, 8.84], [-5.34, -3.09, 10.24], [-3.57, -2.06, 10.98], [-5.34, -1.03, 11.71], [-3.56, -2.06, 13.17], [-5.34, -1.03, 13.9], [-5.34, -3.09, 14.63], [-5.34, -1.03, 16.08], [-5.34, -3.09, 16.81], [-3.56, -2.06, 17.54], [-5.34, -3.09, 18.99], [-3.56, -2.06, 19.72], [-5.34, -1.03, 20.45], [-3.56, -2.06, 21.98], [-5.36, -1.02, 22.58], [-5.36, -3.11, 23.42], [-5.39, -1.03, 24.82], [-5.31, -3.07, 25.48], [-3.56, -2.06, 26.29], [-7.12, 2.06, 7.3], [-7.13, -0.01, 8.1], [-5.34, 1.03, 8.84], [-7.12, -0.0, 10.24], [-5.35, 1.03, 10.98], [-7.12, 2.06, 11.71], [-5.34, 1.03, 13.17], [-7.12, 2.06, 13.9], [-7.12, 0.0, 14.63], [-7.12, 2.06, 16.08], [-7.12, 0.0, 16.81], [-5.34, 1.03, 17.54], [-7.12, 0.0, 18.99], [-5.34, 1.03, 19.72], [-7.12, 2.06, 20.45], [-5.34, 1.02, 21.94], [-7.13, 2.06, 22.58], [-7.16, 0.03, 23.4], [-7.13, 2.06, 24.92], [-7.12, 0.0, 25.52], [-5.3, 0.99, 26.37], [-3.56, 2.06, 7.3], [-3.57, -0.01, 8.1], [-1.78, 1.03, 8.84], [-3.56, -0.0, 10.24], [-1.79, 1.03, 10.98], [-3.56, 2.06, 11.71], [-1.78, 1.03, 13.17], [-3.56, 2.06, 13.9], [-3.56, 0.0, 14.63], [-3.56, 2.06, 16.08], [-3.56, 0.0, 16.81], [-1.78, 1.03, 17.54], [-3.56, 0.0, 18.99], [-1.78, 1.03, 19.72], [-3.56, 2.06, 20.45], [-1.78, 1.02, 21.95], [-3.57, 2.06, 22.58], [-3.57, 0.03, 23.42], [-3.52, 2.11, 24.9], [-3.57, -0.03, 25.47], [-1.83, 0.96, 26.53], [-5.34, 5.14, 7.3], [-5.35, 3.08, 8.1], [-3.56, 4.11, 8.84], [-5.34, 3.08, 10.24], [-3.57, 4.11, 10.98], [-5.34, 5.14, 11.71], [-3.56, 4.11, 13.17], [-5.34, 5.14, 13.9], [-5.34, 3.09, 14.63], [-5.34, 5.14, 16.08], [-5.34, 3.09, 16.81], [-3.56, 4.11, 17.54], [-5.34, 3.09, 18.99], [-3.56, 4.11, 19.72], [-5.34, 5.14, 20.45], [-3.57, 4.12, 21.95], [-5.35, 5.13, 22.58], [-5.35, 3.04, 23.4], [-5.32, 5.11, 24.82], [-5.35, 3.09, 25.52], [-3.6, 4.2, 26.54], [-7.12, -4.11, 7.3], [-1.78, 9.25, 8.1], [-7.12, 4.11, 8.84], [-1.78, 9.25, 10.24], [-7.13, 4.11, 10.98], [-7.12, -4.12, 11.71], [-7.12, 4.11, 13.17], [-7.12, -4.11, 13.9], [-0.0, 0.0, 14.63], [-7.12, -4.11, 16.08], [-0.0, 0.0, 16.81], [-7.12, 4.11, 17.54], [-0.0, 0.0, 18.99], [-7.12, 4.11, 19.72], [-7.12, -4.11, 20.45], [-7.11, 4.12, 21.94], [-7.13, -4.12, 22.58], [-8.87, 3.1, 23.4], [-7.18, -4.11, 24.91], [-0.0, -0.0, 25.52], [-7.1, 4.17, 26.37], [-1.78, 5.14, 7.3], [-1.78, 3.08, 8.1], [-7.12, -2.06, 8.84], [-1.78, 3.08, 10.24], [-7.13, -2.06, 10.98], [-1.78, 5.14, 11.71], [-7.12, -2.06, 13.17], [-1.78, 5.14, 13.9], [-1.78, 3.09, 14.63], [-1.78, 5.14, 16.08], [-1.78, 3.09, 16.81], [-7.12, -2.06, 17.54], [-1.78, 3.09, 18.99], [-7.12, -2.06, 19.72], [-1.78, 5.14, 20.45], [-7.12, -2.05, 21.95], [-1.77, 5.14, 22.58], [-1.78, 3.09, 23.4], [-1.75, 5.09, 24.9], [-1.78, 3.09, 25.5], [-7.03, -2.06, 26.54], [-1.78, -1.03, 7.3], [-3.57, 6.16, 8.1], [-1.78, 7.2, 8.84], [-3.56, 6.17, 10.24], [-1.79, 7.2, 10.98], [-1.78, -1.03, 11.71], [-1.78, 7.2, 13.17], [-1.78, -1.03, 13.9], [-3.56, 6.17, 14.63], [-1.78, -1.03, 16.08], [-3.56, 6.17, 16.81], [-1.78, 7.2, 17.54], [-3.56, 6.17, 18.99], [-1.78, 7.2, 19.72], [-1.78, -1.03, 20.45], [-1.79, 7.21, 21.94], [-1.77, -1.02, 22.58], [-3.53, 6.17, 23.42], [-1.76, -0.99, 24.82], [-3.59, 6.19, 25.47], [-1.84, 7.18, 26.37], [-7.1, 2.07, 40.7], [-6.51, -1.02, 39.48], [-4.14, 1.04, 38.53], [-7.11, 2.07, 37.37], [-6.52, -1.01, 36.11], [-4.15, 1.05, 35.03], [-7.12, 2.07, 33.87], [-6.62, -1.07, 32.52], [-4.22, 0.92, 31.53], [-7.12, 2.06, 30.48], [-6.75, -1.78, 28.93], [-5.27, 1.17, 28.37], [-1.76, 3.1, 40.7], [-1.16, 0.01, 39.48], [-5.92, -4.1, 38.53], [-1.77, 3.1, 37.37], [-1.18, 0.02, 36.11], [-5.93, -4.1, 35.03], [-1.77, 3.1, 33.87], [-1.17, 0.12, 32.53], [-5.79, -4.11, 31.52], [-1.78, 3.09, 30.83], [-1.71, 0.57, 28.93], [-7.29, 4.09, 28.36], [-3.54, -2.04, 40.7], [-4.73, 4.13, 39.48], [-2.36, 6.18, 38.53], [-3.55, -2.04, 37.37], [-4.74, 4.13, 36.11], [-2.37, 6.19, 35.03], [-3.55, -2.04, 33.87], [-4.65, 4.06, 32.53], [-2.44, 6.3, 31.53], [-3.55, -2.05, 30.25], [-3.99, 4.29, 28.93], [-1.67, 7.07, 28.36]], "relaxed_positions_A": [[-5.34, -1.03, 7.3], [-5.35, -3.09, 8.1], [-3.56, -2.06, 8.84], [-5.34, -3.09, 10.24], [-3.57, -2.06, 10.98], [-5.34, -1.03, 11.71], [-3.56, -2.06, 13.17], [-5.34, -1.03, 13.9], [-5.34, -3.09, 14.63], [-5.34, -1.03, 16.08], [-5.34, -3.09, 16.81], [-3.56, -2.06, 17.54], [-5.34, -3.09, 18.99], [-3.56, -2.06, 19.72], [-5.34, -1.03, 20.45], [-3.56, -2.06, 22.01], [-5.37, -0.98, 22.63], [-5.41, -3.18, 23.43], [-5.44, -1.03, 24.74], [-5.33, -3.06, 25.48], [-3.56, -2.06, 26.16], [-7.12, 2.06, 7.3], [-7.13, -0.01, 8.1], [-5.34, 1.03, 8.84], [-7.12, -0.0, 10.24], [-5.35, 1.03, 10.98], [-7.12, 2.06, 11.71], [-5.34, 1.03, 13.17], [-7.12, 2.06, 13.9], [-7.12, 0.0, 14.63], [-7.12, 2.06, 16.08], [-7.12, 0.0, 16.81], [-5.34, 1.03, 17.54], [-7.12, 0.0, 18.99], [-5.34, 1.03, 19.72], [-7.12, 2.06, 20.45], [-5.36, 0.99, 21.88], [-7.12, 2.06, 22.62], [-7.21, 0.08, 23.4], [-7.12, 2.06, 25.03], [-7.11, -0.02, 25.61], [-5.2, 0.95, 26.27], [-3.56, 2.06, 7.3], [-3.57, -0.01, 8.1], [-1.78, 1.03, 8.84], [-3.56, -0.0, 10.24], [-1.79, 1.03, 10.98], [-3.56, 2.06, 11.71], [-1.78, 1.03, 13.17], [-3.56, 2.06, 13.9], [-3.56, 0.0, 14.63], [-3.56, 2.06, 16.08], [-3.56, 0.0, 16.81], [-1.78, 1.03, 17.54], [-3.56, 0.0, 18.99], [-1.78, 1.03, 19.72], [-3.56, 2.06, 20.45], [-1.77, 0.93, 21.92], [-3.54, 2.1, 22.66], [-3.61, 0.11, 23.44], [-3.41, 2.26, 24.92], [-3.54, -0.03, 25.48], [-1.91, 0.83, 26.58], [-5.34, 5.14, 7.3], [-5.35, 3.08, 8.1], [-3.56, 4.11, 8.84], [-5.34, 3.08, 10.24], [-3.57, 4.11, 10.98], [-5.34, 5.14, 11.71], [-3.56, 4.11, 13.17], [-5.34, 5.14, 13.9], [-5.34, 3.09, 14.63], [-5.34, 5.14, 16.08], [-5.34, 3.09, 16.81], [-3.56, 4.11, 17.54], [-5.34, 3.09, 18.99], [-3.56, 4.11, 19.72], [-5.34, 5.14, 20.45], [-3.65, 4.16, 21.91], [-5.37, 5.09, 22.63], [-5.36, 2.97, 23.4], [-5.3, 5.06, 24.75], [-5.33, 3.1, 25.62], [-3.65, 4.33, 26.58], [-7.12, -4.11, 7.3], [-1.78, 9.25, 8.1], [-7.12, 4.11, 8.84], [-1.78, 9.25, 10.24], [-7.13, 4.11, 10.98], [-7.12, -4.12, 11.71], [-7.12, 4.11, 13.17], [-7.12, -4.11, 13.9], [0.0, 0.0, 14.63], [-7.12, -4.11, 16.08], [0.0, 0.0, 16.81], [-7.12, 4.11, 17.54], [0.0, 0.0, 18.99], [-7.12, 4.11, 19.72], [-7.12, -4.11, 20.45], [-7.08, 4.12, 21.88], [-7.17, -4.12, 22.66], [-8.79, 3.12, 23.41], [-7.38, -4.08, 24.91], [-0.02, 0.0, 25.6], [-7.14, 4.27, 26.27], [-1.78, 5.14, 7.3], [-1.78, 3.08, 8.1], [-7.12, -2.06, 8.84], [-1.78, 3.08, 10.24], [-7.13, -2.06, 10.98], [-1.78, 5.14, 11.71], [-7.12, -2.06, 13.17], [-1.78, 5.14, 13.9], [-1.78, 3.09, 14.63], [-1.78, 5.14, 16.08], [-1.78, 3.09, 16.81], [-7.12, -2.06, 17.54], [-1.78, 3.09, 18.99], [-7.12, -2.06, 19.72], [-1.78, 5.14, 20.45], [-7.05, -2.01, 21.92], [-1.75, 5.1, 22.66], [-1.78, 3.09, 23.05], [-1.67, 4.91, 24.92], [-1.78, 3.09, 25.97], [-6.88, -2.08, 26.58], [-1.78, -1.03, 7.3], [-3.57, 6.16, 8.1], [-1.78, 7.2, 8.84], [-3.56, 6.17, 10.24], [-1.79, 7.2, 10.98], [-1.78, -1.03, 11.71], [-1.78, 7.2, 13.17], [-1.78, -1.03, 13.9], [-3.56, 6.17, 14.63], [-1.78, -1.03, 16.08], [-3.56, 6.17, 16.81], [-1.78, 7.2, 17.54], [-3.56, 6.17, 18.99], [-1.78, 7.2, 19.72], [-1.78, -1.03, 20.45], [-1.81, 7.24, 21.88], [-1.73, -1.03, 22.62], [-3.45, 6.15, 23.44], [-1.74, -0.95, 24.74], [-3.59, 6.17, 25.48], [-1.92, 7.12, 26.27], [-7.11, 2.04, 40.72], [-6.52, -1.04, 39.5], [-4.15, 1.02, 38.55], [-7.12, 2.05, 37.4], [-6.53, -1.04, 36.13], [-4.15, 1.02, 35.06], [-7.12, 2.05, 33.9], [-6.69, -1.03, 32.57], [-4.19, 0.8, 31.56], [-7.14, 2.04, 30.58], [-6.8, -1.75, 28.94], [-5.43, 1.24, 28.26], [-1.76, 3.07, 40.72], [-1.17, -0.01, 39.5], [-5.93, -4.12, 38.55], [-1.77, 3.07, 37.4], [-1.18, -0.01, 36.13], [-5.94, -4.12, 35.06], [-1.78, 3.08, 33.9], [-1.1, 0.12, 32.59], [-5.73, -4.06, 31.57], [-1.78, 3.09, 30.92], [-1.67, 0.59, 28.95], [-7.25, 3.94, 28.26], [-3.55, -2.07, 40.72], [-4.73, 4.1, 39.5], [-2.36, 6.16, 38.55], [-3.56, -2.07, 37.4], [-4.75, 4.1, 36.13], [-2.37, 6.16, 35.06], [-3.56, -2.06, 33.9], [-4.67, 3.97, 32.6], [-2.55, 6.31, 31.56], [-3.57, -2.06, 30.0], [-4.0, 4.24, 28.95], [-1.57, 7.15, 28.27]], "largest_force_eV_per_A": 0.041}, "notes_on_the_results": {"warnings": ["The joined cell has rearranged, moving an atom of Mg in LaMg by 1.3 Å, and another search could end elsewhere.", "Alone, the slab of LaMg has rearranged, moving an atom of Mg by 1.3 Å, much as in the joined cell. Its bare levels are that slab's, and the work is measured against it."]}, "run_times": ["structure search with the learned potential PET-MAD and D3 (183 atoms): 381 s on 16 vCPUs (AMD EPYC).", "r²SCAN+rVV10 potentials and edges of a bulk crystal in our DFT code (3 atoms): 7 s on 16 vCPUs (Intel Xeon).", "HSE06 band edges of a bulk crystal in our DFT code (3 atoms): 8 s on 16 vCPUs (Intel Xeon).", "r²SCAN+rVV10 relaxation of a slab in our DFT code, 6 runs (36 to 183 atoms): 44 to 2,852 s each on 16 vCPUs (AMD EPYC, Intel Xeon).", "r²SCAN+rVV10 single point of a slab in our DFT code, 5 runs (36 to 183 atoms): 71 to 1,331 s each on 16 vCPUs (AMD EPYC, Intel Xeon)."]}